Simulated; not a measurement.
{"reaction": "GeH3Cl + BH3 → GeH4 + BH2Cl", "what": "Exchange of ligands in the gas: Cl on Ge changes places with H on the B of BH3.", "about": "One reaction of two uncharged molecules in the gas. The first is a precursor for atomic layer or chemical vapour deposition, a fragment of one or the product of its earlier exchanges, and the other a co-reactant, etchant, by-product or radical that it may meet. Such reactions run where doses overlap, and are only analogues of those on a surface. The reaction was listed by rule, so the same pair may react faster in another way, and its molecules may never have been made. Each is taken as a monomer, though some, such as BH3 and many of Al's, dimerise. Formulas show which atoms are joined, and no multiple bonds.", "method": {"program": "PySCF 2.15.1, in Gaussian basis sets with density fitting. Elements beyond Kr have scalar-relativistic core potentials, and lighter ones no relativity.", "search": "The learned potential OrbMol-v2 searched each molecule's shapes, conformers and spins. It sought the path from random guesses with the bonds half made, and by drawing the free molecules together, and followed each saddle down on both sides. Isomers of one complex are taken to interconvert freely.", "structures": "The lowest few forms of each molecule and the lowest path's saddles were relaxed in ωB97X-D3(BJ), in def2-TZVP with def2-SVP on C and H. So were that path's intermediates, and the reactants' complex and the deepest one where the potential binds them by over 34 kJ/mol, in one whole spin. That functional also gave the harmonic vibrations (by finite differences), the dipoles, the Mayer bond orders and the Hirshfeld charges, whose free atoms are spherical, spin-restricted Hartree–Fock ones.", "energies": "Single points on those structures in def2-TZVPD, with no counterpoise correction. ωB97M-V is the main method, and each molecule has the spin that is lowest in it. Open shells are unrestricted, and so is a singlet saddle, pair's complex or molecule with a partly filled d shell, where ωB97X-D3(BJ) finds that lower. Those states were tested for stability only in that functional, from which the others start. The d⁰ molecules of Cr, Ru and Os were tested too, unless a doubt says otherwise, but are taken as open shells only where all four functionals prefer that by 8 kJ/mol or more, since exact exchange favours it. Other singlet molecules are restricted and untested. r²SCAN has no exact exchange, and usually puts barriers too low. Spin–orbit coupling is left out, but for the levels of free O, OH and halogen atoms, which are from separate first-order PBE0 runs in our DFT code.", "CCSD(T)": "On restricted Hartree–Fock orbitals with a frozen core, in def2-TZVPP, plus MP2's change on going to def2-QZVPP. It isn't extrapolated to a complete basis. Transition metals' outer s and p shells, and the d shells of Ga to Br and In to I, are correlated in these valence bases with no counterpoise correction, which overbinds their saddles and complexes (by up to 26 kJ/mol, or 39%, in a few tests in MP2).", "thermal_terms": "Ideal gases at 1 bar, of rigid rotors with unscaled harmonic vibrations, each in one conformer. The entropy of modes under about 100 cm⁻¹ is damped by Grimme's formula. All the methods share these terms.", "rates": "Transition-state theory from the free reactants over each saddle, with Eckart's tunnelling. That is in series with their meeting, as hard spheres 5 Å across, and with the products' parting, by detailed balance with such a meeting (or for a single product, with its falling apart at kT/h). They're forward rates, in the limit of high pressure, with any complex in a steady state. An error of 10 kJ/mol changes one eightfold at 300 °C. The shared entropies' error can be tenfold too, and isn't in the spread."}, "known_errors": ["Against measurements on small molecules, ωB97M-V missed three of our five marks. Its reaction enthalpies are off by 7 kJ/mol on average (8%) in 27 cases with no transition metal, which passed, and by 20 (24%) in 14 with one, which missed. Its 16 rates of abstraction are off threefold on average, which passed. Its 12 other rates are off twentyfold, and their changes between like cases by 106%, which missed. The worst are its only two of transition metals: Ti(NMe2)4 with NH3 is ten million times too slow, for no known reason, and Fe(CO)4 with H2, which changes spin, 20,000 times too fast. Its 20 activation energies are off by 7 kJ/mol (42%), which missed. In that order CCSD(T), which lacks that Ti case, is off by 6%, 16%, elevenfold, eightfold and 21%. Four more cases have no calculated rate. Nearly all the rates are of silanes and germanes, and none is of Mo, W, Ru, Rh or Ir, nor of an exchange between centres, a silylation, an addition to an oxo or a transfer of O.", "In 47 random cases with a rate, most of them small, a separate search from other random starts gave one over ten times higher in 1 (2%), by 300,000 times, and over ten times lower in 2.", "DFT refines only the potential's lowest saddle for a stage, unless that fails. "], "molecules": {"GeH3Cl": {"spin": "singlet", "reacting_bonds": ["Ge–Cl 2.15 Å, order 1.01"], "charges_e": ["Ge +0.33"], "dipole_D": 2.04, "symmetry_number": 3}, "BH3": {"spin": "singlet", "reacting_bonds": ["B–H 1.20 Å, order 0.98"], "charges_e": ["B +0.18"], "dipole_D": 0.0, "symmetry_number": 6}, "GeH4": {"spin": "singlet", "reacting_bonds": ["Ge–H 1.53 Å, order 0.96"], "charges_e": ["Ge +0.24"], "dipole_D": 0.0, "symmetry_number": 12}, "BH2Cl": {"spin": "singlet", "reacting_bonds": ["B–Cl 1.74 Å, order 1.32"], "charges_e": ["B +0.17"], "dipole_D": 0.64, "symmetry_number": 2}}, "reaction_enthalpy_at_298_K_kJ_mol": {"ωB97M-V": -33.3, "PW6B95-D3(BJ)": -35.2, "PBE0-D3(BJ)": -36.6, "r²SCAN-D4": -38.0, "CCSD(T)": -34.6, "range": "4.7 kJ/mol, 13% of their mean size", "signs": "agree"}, "of_which_zero_point_kJ_mol": 0.2, "reaction_entropy_at_298_K_J_mol_K": -0.4, "ωB97M-V_reaction_free_energy_at_1_bar_kJ_mol": {"100 °C": -33.1, "200 °C": -32.9, "300 °C": -32.7, "400 °C": -32.4}, "paths": [{"whole_spin": "singlet", "tries": 192, "path": "The lowest found. A lower one may exist.", "stages": [{"saddle_between": "the reactants' complex and the products' complex, by descents in DFT", "imaginary_mode_cm-1": "344i", "enthalpy_over_the_free_reactants_at_298_K_kJ_mol": {"ωB97M-V": 39.7, "PW6B95-D3(BJ)": 28.1, "PBE0-D3(BJ)": 22.3, "r²SCAN-D4": 25.9, "CCSD(T)": 48.7, "range": "26.4 kJ/mol, 80% of their mean size", "signs": "agree"}, "of_which_zero_point_kJ_mol": 12.9, "entropy_at_298_K_J_mol_K": -134.7, "parting": ["Ge–Cl 2.43 Å, order 0.49", "B–H 1.25 Å, order 0.69"], "forming": ["Ge–H 1.96 Å, order 0.25", "B–Cl 1.97 Å, order 0.76"], "other_bonds_between_the_two": ["Ge–B 2.47 Å, order 0.23"], "charge_on_the_first_reactants_atoms_e": 0.21, "structure_Å": "Cl 0.00 0.00 0.00; Ge 2.34 -0.19 0.65; H 3.69 -0.16 -0.08; H 2.27 0.72 1.87; H 2.03 -1.67 0.95; B 1.21 0.92 -1.25; H 0.65 1.86 -1.74; H 1.65 0.08 -1.99; H 2.06 1.39 -0.47"}]}], "rates": {"°C": [100, 200, 300, 400], "log10_rate_constant_cm3_per_molecule_and_s": {"ωB97M-V": [-19.0, -17.6, -16.7, -16.1], "PW6B95-D3(BJ)": [-17.4, -16.4, -15.7, -15.2], "PBE0-D3(BJ)": [-16.5, -15.7, -15.2, -14.7], "r²SCAN-D4": [-17.1, -16.1, -15.5, -15.0], "CCSD(T)": [-20.2, -18.6, -17.6, -16.8], "range": [3.7, 2.9, 2.4, 2.1]}, "ωB97M-V_log10_chance_per_collision": [-9.8, -8.5, -7.6, -7.0], "ωB97M-V_limited_at_300_°C_by": "a saddle", "ωB97M-V_tunnelling_factor_at_the_highest_saddle": [1.1, 1.0, 1.0, 1.0]}, "run_times": ["search over shapes, conformers and spins, with the learned potential OrbMol-v2, 4 runs (4 to 5 atoms): 10 to 13 s each on 4 vCPUs (AMD EPYC, Intel Xeon).", "ωB97X-D3(BJ) relaxations and vibrations, and single points in four functionals, in PySCF, 4 runs (4 to 5 atoms): 14 to 82 s each on 4 vCPUs (AMD EPYC).", "search for a reaction's path, with the learned potential OrbMol-v2, 2 runs (9 atoms): 160 to 387 s each on 16 vCPUs (AMD EPYC).", "ωB97X-D3(BJ) saddle search and vibrations, and single points in four functionals, in PySCF (9 atoms): 640 s on 4 vCPUs (Intel Xeon).", "CCSD(T) in a triple-zeta basis, and MP2 in that and a quadruple-zeta one, in PySCF (9 atoms): 173 s on 8 vCPUs (Intel Xeon).", "CCSD(T) in a triple-zeta basis, and MP2 in that and a quadruple-zeta one, in PySCF, 4 runs (4 to 5 atoms): 5 to 44 s each on 4 vCPUs (AMD EPYC)."]}